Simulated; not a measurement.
{"property": "nucleation of a metal on a surface: a small cluster, flat against heaped", "metal": "Sn", "atoms": 2, "substrate": "bare TiN(111), ending in Ti", "series": ["Sn clusters on bare TiN(111), ending in Ti, by the number of atoms", "Clusters of 2 atoms on bare TiN(111), ending in Ti, by the metal", "Clusters of 2 Sn atoms, by the substrate"], "slab": "The slab was cut from the bulk crystal, with 7 atomic layers, of which 4 are Ti. The lowest 3 are held at the bulk's places. A held layer of O covers its back. Its cell has 96 atoms. This slab's lowest state is magnetic in r²SCAN+rVV10, and more weakly so in RPBE, which wasn't checked against a measurement.", "method": "Plane-wave PAW DFT, with a dipole correction, a 3×3 k-mesh and 0.15 eV of Gaussian smearing, from which the energies are extrapolated to none. PBEsol (cutoff 510 eV) chose the structures. r²SCAN+rVV10 (570 eV) and RPBE (510 eV) relaxed those again wherever they give a value, with no wider search. All are on r²SCAN+rVV10's lattice. In the DFT code each final energy had a search for lower electronic states with collinear spins, which doesn't try every magnetic order. There is no spin–orbit, zero-point or thermal term, and no vibrations were calculated. The free atom is in each method's lowest state, which needn't be the real atom's.", "search": "The learned potentials PET-MAD-S v1.6.0 and PET-OMat-S v1.0.0 (with D3) and a third one relaxed 350 random, grown and altered starts, and any that split or came within 4.3 Å of its periodic image was dropped. PBEsol at 450 eV on a 2×2 k-mesh shifted off Γ began to relax 9 of their low structures, and went on with 4, of which 1 had the full settings. A potential also chose some of the relaxations' steps, but every structure here ends on DFT's own forces (at most 0.06 eV/Å, or 0.08 in the other relaxed methods).", "definitions": "A cluster is heaped if an atom sits on top of others, or stands over 1.2 Å above one and clearly further from the slab, so an upright one counts. Any other is called flat, and can be tilted, puckered or even three-dimensional. Either may be a saddle. One under which a bond of the slab has parted counts apart, as reacted. Reactions, alloying and defects weren't searched for. But for their difference, the energies are of the lower of flat and heaped, and a positive binding is a gain.", "known_errors": "This method missed our own marks against measurements. In r²SCAN+rVV10, dimers' binding on metals had a median error of 47% (0.09 eV; always guessing the measured median gives 34%), too strong in 6 of 14, with the right sign in 10 of 11 changes over 0.1 eV. Lone atoms' binding, nearly all on metals, had a median error of 26% (0.53 eV; always guessing the measured median gives 15%), too strong in 21 of 26, with the right sign in 48 of 62 changes over 0.1 eV. Whether the flat cluster of six is the lower gave the observed wetting in 50 of 59 pairs, and wrongly said 'wets' in 9 and 'does not wet' in 0, while guessing that metals alone are wetted gets 50. No nitride, silica or passivated face was among these. A search of twice the effort from another seed, on 25 random pairs of this sort, ended over 0.1 eV lower for 8 of 129 structures and as much higher for 1 (by at most 1.2 eV, or 11% of that one's binding against free atoms). It found 6 forms that the first hadn't, and missed 3. With a denser mesh (and a metal one layer thicker) or a wider sheet, the binding per atom of 12 clusters of four against free atoms moved by at most 0.09 eV (2%). Heaped less flat moved by at most 0.11 eV (10% of its mean size), but for one case whose new search missed the lowest heap, by 2.0 eV.", "doubts": ["Some of these results are doubtful; see the notes after them."], "energies_eV": {"binding per atom, against lone adatoms": {"PBEsol": 0.18, "r²SCAN+rVV10": 0.16, "RPBE": 0.13}, "binding of the last atom, against a lone adatom": {"PBEsol": 0.35, "r²SCAN+rVV10": 0.33, "RPBE": 0.25}, "binding per atom, against free atoms": {"PBEsol": 4.8, "r²SCAN+rVV10": 4.69, "RPBE": 3.96}}, "agreement_on_the_sign": {"binding per atom, against lone adatoms": "all 3 methods agree"}, "forms_not_found": {"heaped": "Of the heaped structures that PBEsol followed, 1 became flat."}, "structures_in_PBEsol": {"surface_cell_ang": [[10.35, 0.0], [-5.17, 8.96]], "flat": {"shape": "a line", "raised_atoms": 0, "distances_between_neighbours_ang": [2.94], "each_atom's_nearest_in_the_slab_ang": ["Ti 2.75, Ti 2.81", "Ti 2.75, Ti 2.81"], "heights_over_the_clean_slab's_highest_atom_but_H_ang": [2.28, 2.28], "largest_move_of_a_slab_atom_but_H_ang": 0.11, "bader_charge_e": -1.15, "atoms'_Hirshfeld_moments_muB": [0.0, 0.0], "moment_of_the_cell_muB": 4.2, "work_function_eV": 4.77, "binding_within_the_cluster_lifted_off_and_frozen_eV": 2.76, "binding_of_that_frozen_cluster_to_the_slab_eV": 6.84, "distance_to_its_periodic_image_ang": 7.9, "atoms_from_its_middle_ang": ["Sn -1.27 -0.73 0.00", "Sn 1.27 0.73 0.00"], "nearest_slab_atoms_ang": ["Ti 2.50 1.62 -2.29", "Ti -2.66 -1.36 -2.29", "Ti -0.08 0.14 -2.39", "Ti 2.49 -1.34 -2.26", "Ti -0.08 -2.83 -2.26"]}}, "lone_adatom": {"binding_against_the_free_atom_eV": {"PBEsol": 4.62, "r²SCAN+rVV10": 4.53, "RPBE": 3.84}, "in_PBEsol": {"each_atom's_nearest_in_the_slab_ang": ["Ti 2.81, Ti 2.81, Ti 2.82"], "heights_over_the_clean_slab's_highest_atom_but_H_ang": [2.22], "largest_move_of_a_slab_atom_but_H_ang": 0.04, "bader_charge_e": -0.7, "atoms'_Hirshfeld_moments_muB": [0.0], "moment_of_the_cell_muB": 5.1, "work_function_eV": 4.73}}, "free_atom's_unpaired_electrons": {"PBEsol": 2.0, "r²SCAN+rVV10": 2.0, "RPBE": 2.0}, "clean_slab_in_PBEsol": {"work_function_eV": 4.6}, "notes_on_the_results": {"doubts": ["The program questioned the state or energy of the lone adatom in RPBE (unconfirmed_state), the flat cluster in PBEsol (unconfirmed_state), the flat cluster in r²SCAN+rVV10 (unconfirmed_state), the flat cluster in RPBE (unconfirmed_state) and the free atom in PBEsol (fractionally_occupied_shell).", "The clean slab is magnetic in PBEsol, r²SCAN+rVV10 and RPBE, which may be an artefact, and the energies there include whatever of that magnetism the metal quenches."]}, "run_times": ["relaxations with a learned potential, and not DFT, 4 runs (97 to 98 atoms): 1 to 12 s each on one shared H100.", "search for a cluster's structures on the learned potential PET-MAD-S v1.6.0, 2 runs (97 to 98 atoms): 106 to 248 s each on 8 vCPUs (Intel Xeon).", "search for a cluster's structures on the learned potential PET-OMat-S v1.0.0, 2 runs (97 to 98 atoms): 108 to 336 s each on 8 vCPUs (Intel Xeon).", "PBEsol points of a first look at a cluster, in the DFT code, 3 runs (97 to 98 atoms): 98 to 231 s each on 16 vCPUs (AMD EPYC, Intel Xeon).", "PBEsol points of a first look at a cluster (first steps chosen on PET-MAD-S v1.6.0, corrected to them), in the DFT code, 7 runs (97 to 98 atoms): 125 to 284 s each on 16 vCPUs (AMD EPYC 9755, Intel Xeon, Intel Xeon 6975P-C).", "PBEsol points of a first look at a cluster (first steps chosen on PET-OMat-S v1.0.0, corrected to them), in the DFT code, 7 runs (97 to 98 atoms): 74 to 198 s each on 16 vCPUs (AMD EPYC, Intel Xeon, Intel Xeon Platinum 8488C).", "PBEsol points that relax a cluster (first steps chosen on PET-OMat-S v1.0.0, corrected to them), in the DFT code, 2 runs (98 atoms): 247 to 904 s each on 16 vCPUs (AMD EPYC 9755, Intel Xeon).", "PBEsol points that relax a cluster (first steps chosen on PET-MAD-S v1.6.0, corrected to them), in the DFT code, 2 runs (98 atoms): 182 to 190 s each on 16 vCPUs (AMD EPYC).", "PBEsol points that relax a cluster, with the search for lower states (first steps chosen on PET-MAD-S v1.6.0, corrected to them), in the DFT code, 2 runs (97 to 98 atoms): 379 to 381 s each on 32 vCPUs (AMD EPYC).", "r²SCAN+rVV10 points that relax a cluster, with the search for lower states (first steps chosen on PET-MAD-S v1.6.0, corrected to them), in the DFT code (98 atoms): 2,469 s on 32 vCPUs (AMD EPYC).", "RPBE points that relax a cluster, with the search for lower states (first steps chosen on PET-MAD-S v1.6.0, corrected to them), in the DFT code (98 atoms): 1,102 s on 32 vCPUs (AMD EPYC 9755).", "PBEsol single points of a cluster lifted off its slab, with the search for lower states, in the DFT code (2 atoms): 31 s on 8 vCPUs (AMD EPYC 9755).", "r²SCAN+rVV10 relaxation of a clean slab (96 atoms): 1,530 s on 16 vCPUs (AMD EPYC).", "PBEsol relaxation of a clean slab, 2 runs (96 atoms): 63 to 603 s each on 16 vCPUs (AMD EPYC).", "test of whether clusters break a slab's bonds, on the learned potential PET-MAD-S v1.6.0 (100 atoms): 147 s on 4 vCPUs (AMD EPYC).", "test of whether clusters break a slab's bonds, on the learned potential PET-OMat-S v1.0.0 (100 atoms): 169 s on 4 vCPUs (AMD EPYC).", "drawing of a cluster's random starts, 8 runs (97 to 100 atoms): 1 to 5 s each on 4 vCPUs (AMD EPYC, Intel Xeon).", "PBEsol points that relax a cluster, with the search for lower states (first steps chosen on PET-OMat-S v1.0.0, corrected to them), in the DFT code (97 atoms): 719 s on 32 vCPUs (AMD EPYC 9755).", "r²SCAN+rVV10 points that relax a cluster, with the search for lower states (first steps chosen on PET-OMat-S v1.0.0, corrected to them), in the DFT code (97 atoms): 797 s on 32 vCPUs (AMD EPYC).", "RPBE relaxation of a clean slab, 2 runs (96 atoms): 60 to 536 s each on 16 vCPUs (AMD EPYC).", "RPBE points that relax a cluster, with the search for lower states (first steps chosen on PET-OMat-S v1.0.0, corrected to them), in the DFT code (97 atoms): 2,310 s on 32 vCPUs (Intel Xeon).", "PBEsol single point of a clean slab, with the search for lower states, in the DFT code (96 atoms): 667 s on 16 vCPUs (AMD EPYC).", "PBEsol states of a free atom in the DFT code (1 atoms): 78 s on 8 vCPUs (AMD EPYC).", "r²SCAN+rVV10 single point of a clean slab, with the search for lower states, in the DFT code (96 atoms): 1,490 s on 16 vCPUs (AMD EPYC).", "r²SCAN+rVV10 states of a free atom in the DFT code (1 atoms): 113 s on 8 vCPUs (AMD EPYC).", "RPBE single point of a clean slab, with the search for lower states, in the DFT code (96 atoms): 552 s on 16 vCPUs (AMD EPYC).", "RPBE states of a free atom in the DFT code (1 atoms): 86 s on 8 vCPUs (AMD EPYC)."]}